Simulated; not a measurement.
{"material": "F-43m GaAs(111)B on P-3m1 CaZn₂As₂(0001)", "family": "junctions of semiconductors and insulators", "design": {"substrate": "CaZn2As2", "film": "GaAs", "fit": 1}, "method": "One abrupt interface between two stoichiometric slabs in vacuum, at 0 K, with the film strained to the substrate. Indices are on the axes of each space group's standard setting. Each crystal was relaxed beforehand in r²SCAN+rVV10 in VASP. The learned potential PET-MAD ranked its faces and endings, and with D3 chose the arrangement, and but for magnetic metals and some other magnets set the film's thinning and inner displacements and each slab's far face, which DFT holds as they are. r²SCAN+rVV10 in our DFT code (PAW, 480 eV, dipole correction) relaxed up to 6 Å on each side of the interface, and the same atoms of each slab alone, for up to three pairs of endings. The values are those of the pair with the highest work of separation less the cost of its two cuts, which is the potential's less what the bare slabs gain in DFT. Band edges are those of the unstrained bulk crystals in HSE06, plus any spin–orbit shift from r²SCAN in VASP, lined up by the atoms' potentials in each slab's middle, and followed to the interface along any field there.", "check_against_measurements": {"summary": "The valence offsets were compared with published measurements on 103 pairs, whatever face was measured, and the conduction offsets on 40, many of them derived from measured gaps. They were 0.91 and 0.93 eV off (root mean square). Half of the valence offsets were within 0.38 eV, but 19 missed by over 1 eV, and the worst by 3.9 eV. Sorted afterwards, those with a face that is said to be made neutral by a partly filled plane, or with a warning of a field, did no better than predicting no change, and those with a gap of over 6 eV were about 1.2 eV off. The work and the dipole are unchecked. About a fifth of the library was added after this comparison: most of its magnets, ordered alloys and semimetals, every crystal of over 24 atoms, and those with Pr, Nd or a noble gas.", "properties": {"valence offset": {"bar": "missed, with a mean error in a change of 0.92 eV, against a bar of 0.35 and 1.76 for predicting no change", "least_change_taken_as_resolved": "0.95 eV"}, "conduction offset": {"bar": "missed, with a mean error in a change of 0.70 eV, against a bar of 0.35 and 1.42 for predicting no change", "least_change_taken_as_resolved": "0.95 eV"}}}, "known_limit": "Our DFT code often warns that a k-mesh, which is shifted off Γ, lacks the crystal's symmetry. For 107 bulk crystals with that warning, the HSE06 gaps were within 0.1 eV of VASP's. Its effect on the slabs is untested.", "warnings": ["Nothing tests how far the two crystals would react in time, or whether this interface could be grown. Other faces, endings or oxygen contents can give very different values."], "caution": "Some of these results are doubtful; see the notes after them.", "substrate": {"formula": "CaZn2As2", "space_group": "P-3m1", "lattice_lengths_A": [4.134, 4.134, 6.963], "face": "(0001)", "cells_in_the_ending": 1, "outer_planes_before_relaxing": "Zn, As at 0.8 Å, Ca at 2.6 Å", "on_the_relaxed_bare_face": "each element's outermost atom lies at a depth of 0.0 Å for Zn, 0.4 Å for As and 2.3 Å for Ca", "hse06_gap_eV": 1.21, "r2scan_rvv10_gap_without_spin_orbit_coupling_eV": 0.89, "spin_orbit_coupling_included": true, "bare_ionisation_energy_eV": 4.57, "bare_electron_affinity_eV": 3.36}, "film": {"formula": "GaAs", "space_group": "F-43m", "lattice_lengths_A": [5.65, 5.65, 5.65], "face": "(111)B", "cells_in_the_ending": 4, "outer_planes_before_relaxing": "Ga, As₄ at 2.4 Å", "on_the_relaxed_bare_face": "each element's outermost atom lies at a depth of 0.0 Å for Ga and 0.9 Å for As", "note": "The lattice lengths are the unstrained crystal's, and the bare levels the strained film's.", "hse06_gap_eV": 1.31, "r2scan_rvv10_gap_without_spin_orbit_coupling_eV": 1.02, "spin_orbit_coupling_included": true, "bare_ionisation_energy_eV": 4.97, "bare_electron_affinity_eV": 3.66}, "fit": "4 cells of GaAs(111)B on 4 of CaZn₂As₂(0001), with [01-1] along [11-20], in 59.2 Å² and 136 atoms; the film is strained by +3.5% and +3.5% in the plane and −1.4% along its normal", "values": {"valence_offset_eV": -0.02, "conduction_offset_eV": 0.07, "work_of_separation_J_per_m2": 1.05, "shortest_distance_across_A": 2.4, "interface_dipole_eV": 0.37, "alignment": "between types I and II, as the two valence edges are nearly level"}, "standard_errors": {}, "definitions": {"valence_offset_eV": "The film's valence edge less the substrate's.", "conduction_offset_eV": "The film's conduction edge less the substrate's.", "work_of_separation_J_per_m2": "The energy to part the interface into two relaxed slabs, with the film still strained.", "shortest_distance_across_A": "The shortest distance between an atom of the substrate and one of the film.", "interface_dipole_eV": "How far joining raises the film's levels against the substrate's, from where a common vacuum level puts them."}, "search": ["the learned potential PET-MAD, with D3's dispersion, relaxed 32 placings of 2 pairs of endings, and has a work of separation of 1.20 J/m² for this one", "CaZn₂As₂ ends, before relaxing and in one cell of its face, in Zn, As at 0.8 Å, Ca at 2.6 Å", "GaAs(111)B is made neutral by a partly filled outer plane, and ends, before relaxing and in 4 cells of its face, in Ga, As₄ at 2.4 Å"], "other_endings": ["in the same DFT with GaAs ending in As₃, Ga₄ at 0.8 Å, which ranks 0.72 J/m² behind: valence offset −0.69 eV, conduction offset −0.60 eV, dipole +0.49 eV and work of separation 0.69 J/m², with a bare ionisation energy of 5.75 eV for GaAs and As–Zn nearest across (its joined cell's furthest atom, of Ga, moved 0.45 Å; less sure, for a field in a slab, charge in r²SCAN's own bands and states deep in a bare slab's gap)"], "bonding": "shortest distance across 2.40 Å (As–Zn, the film's atom first); contacts within 1.17 times their covalent radii and 0.7 Å of both atoms' shortest: As–Zn 6.8 per nm² at 2.40–2.45 Å, Ga–Zn 5.1 per nm² at 2.63–2.64 Å, Ga–As 5.1 per nm² at 2.64–2.67 Å, Ga–Ca 1.7 per nm² at 3.21 Å", "structure": {"cell_A": [[8.267, 0.0, 0.0], [-4.134, 7.16, 0.0], [0.0, 0.0, 61.44]], "symbols": "Zn As Ca As Zn Zn As Ca As Zn Zn As Ca As Zn Zn As Ca As Zn Zn As Ca As Zn Zn As Ca As Zn Zn As Ca As Zn Zn As Ca As Zn Zn As Ca As Zn Zn As Ca As Zn Zn As Ca As Zn Zn As Ca As Zn Zn As Ca As Zn Zn As Ca As Zn Zn As Ca As Zn Zn As Ca As Zn Ga Ga Ga As As As As Ga Ga Ga Ga As As As As Ga Ga Ga Ga As As As As Ga Ga Ga Ga As As As As Ga Ga Ga Ga As As As As Ga Ga Ga Ga As As As As Ga Ga Ga Ga As As As As Ga", "substrate_atoms": 80, "positions_from_the_learned_potential_A": [[2.07, 1.19, 6.82], [-0.0, 2.39, 7.19], [0.0, 0.0, 9.13], [2.07, 1.19, 10.93], [0.0, 2.39, 11.7], [2.07, 1.19, 13.51], [0.0, 2.39, 14.28], [0.0, 0.0, 16.09], [2.07, 1.19, 17.89], [0.0, 2.39, 18.66], [2.07, 1.19, 20.48], [0.0, 2.39, 21.25], [0.0, 0.0, 23.05], [2.07, 1.19, 24.85], [0.0, 2.39, 25.62], [2.07, 1.19, 27.44], [-0.01, 2.38, 28.18], [-4.13, 7.15, 30.05], [2.07, 1.22, 31.84], [-0.16, 2.3, 32.69], [0.0, 4.77, 6.82], [-2.07, 5.97, 7.19], [-2.06, 3.58, 9.13], [-0.0, 4.77, 10.93], [-2.07, 5.97, 11.7], [0.0, 4.77, 13.51], [-2.07, 5.97, 14.28], [-2.07, 3.58, 16.09], [0.0, 4.77, 17.89], [-2.07, 5.97, 18.66], [0.0, 4.77, 20.48], [-2.07, 5.97, 21.25], [-2.07, 3.58, 23.05], [0.0, 4.77, 24.85], [-2.07, 5.97, 25.62], [0.0, 4.77, 27.44], [-2.07, 5.96, 28.2], [-2.07, 3.59, 30.05], [0.02, 4.76, 31.84], [-2.07, 5.96, 32.73], [6.2, 1.19, 6.82], [4.13, 2.39, 7.19], [4.14, 0.0, 9.13], [6.2, 1.19, 10.93], [4.13, 2.39, 11.7], [6.2, 1.19, 13.51], [4.13, 2.39, 14.28], [4.13, 0.0, 16.09], [6.2, 1.19, 17.89], [4.13, 2.39, 18.66], [6.2, 1.19, 20.48], [4.13, 2.39, 21.25], [4.13, 0.0, 23.05], [6.2, 1.19, 24.85], [4.13, 2.39, 25.62], [6.2, 1.19, 27.44], [4.14, 2.38, 28.18], [-0.01, 7.16, 30.05], [6.2, 1.19, 31.69], [4.3, 2.28, 32.69], [4.13, 4.77, 6.82], [2.06, 5.97, 7.19], [2.07, 3.58, 9.13], [4.13, 4.77, 10.93], [2.07, 5.97, 11.7], [4.13, 4.77, 13.51], [2.07, 5.97, 14.28], [2.07, 3.58, 16.09], [4.13, 4.77, 17.89], [2.07, 5.97, 18.66], [4.13, 4.77, 20.48], [2.07, 5.97, 21.25], [2.07, 3.58, 23.05], [4.13, 4.77, 24.85], [2.07, 5.97, 25.62], [4.13, 4.77, 27.44], [2.07, 5.97, 28.18], [2.06, 3.58, 29.96], [4.11, 4.75, 31.84], [2.06, 6.15, 32.69], [4.13, 6.96, 54.62], [2.22, 3.66, 54.62], [6.03, 3.66, 54.62], [4.12, 2.15, 54.55], [-1.88, 6.07, 54.55], [1.86, 6.07, 54.55], [-0.01, 2.38, 54.49], [-2.07, 5.96, 52.06], [4.12, 2.38, 52.06], [-0.01, 2.38, 52.0], [2.06, 5.96, 52.06], [6.19, 1.19, 51.25], [-0.01, 4.77, 51.25], [4.12, 4.77, 51.25], [2.06, 1.18, 51.25], [-0.01, 4.77, 48.81], [6.19, 1.19, 48.81], [2.05, 1.19, 48.81], [4.12, 4.77, 48.81], [4.12, 7.15, 48.04], [2.05, 3.57, 48.04], [6.19, 3.57, 48.04], [-0.01, 7.15, 48.04], [2.05, 3.57, 45.59], [4.12, 7.15, 45.59], [-0.01, 7.15, 45.59], [6.19, 3.57, 45.59], [-2.08, 5.96, 44.82], [4.12, 2.38, 44.82], [-0.01, 2.38, 44.82], [2.05, 5.96, 44.82], [4.12, 2.38, 42.37], [-2.08, 5.96, 42.37], [2.05, 5.96, 42.37], [-0.01, 2.38, 42.37], [-0.01, 4.77, 41.61], [6.19, 1.19, 41.61], [2.05, 1.19, 41.61], [4.12, 4.77, 41.61], [6.19, 1.19, 39.16], [-0.01, 4.77, 39.16], [4.12, 4.77, 39.16], [2.05, 1.19, 39.16], [2.06, 3.57, 38.4], [4.12, 7.15, 38.4], [-0.01, 7.15, 38.4], [6.19, 3.57, 38.4], [-4.12, 7.14, 35.94], [2.05, 3.57, 35.94], [-2.08, 3.6, 35.94], [-0.04, 7.14, 35.94], [4.15, 2.37, 35.15], [-2.08, 5.96, 35.15], [2.06, 5.99, 35.16], [-0.04, 2.36, 35.16], [2.09, 3.58, 33.26]], "relaxed_positions_A": [[2.07, 1.19, 6.82], [-0.0, 2.39, 7.19], [0.0, 0.0, 9.13], [2.07, 1.19, 10.93], [0.0, 2.39, 11.7], [2.07, 1.19, 13.51], [0.0, 2.39, 14.28], [0.0, 0.0, 16.09], [2.07, 1.19, 17.89], [0.0, 2.39, 18.66], [2.07, 1.19, 20.48], [0.0, 2.39, 21.25], [0.0, 0.0, 23.05], [2.07, 1.19, 24.85], [0.0, 2.39, 25.62], [2.07, 1.19, 27.44], [-0.01, 2.38, 28.19], [-4.14, 7.16, 30.04], [2.05, 1.24, 31.87], [-0.19, 2.25, 32.75], [0.0, 4.77, 6.82], [-2.07, 5.97, 7.19], [-2.06, 3.58, 9.13], [-0.0, 4.77, 10.93], [-2.07, 5.97, 11.7], [0.0, 4.77, 13.51], [-2.07, 5.97, 14.28], [-2.07, 3.58, 16.09], [0.0, 4.77, 17.89], [-2.07, 5.97, 18.66], [0.0, 4.77, 20.48], [-2.07, 5.97, 21.25], [-2.07, 3.58, 23.05], [0.0, 4.77, 24.85], [-2.07, 5.97, 25.62], [0.0, 4.77, 27.44], [-2.06, 5.96, 28.23], [-2.07, 3.57, 30.04], [0.04, 4.75, 31.88], [-2.06, 5.96, 32.8], [6.2, 1.19, 6.82], [4.13, 2.39, 7.19], [4.14, 0.0, 9.13], [6.2, 1.19, 10.93], [4.13, 2.39, 11.7], [6.2, 1.19, 13.51], [4.13, 2.39, 14.28], [4.13, 0.0, 16.09], [6.2, 1.19, 17.89], [4.13, 2.39, 18.66], [6.2, 1.19, 20.48], [4.13, 2.39, 21.25], [4.13, 0.0, 23.05], [6.2, 1.19, 24.85], [4.13, 2.39, 25.62], [6.2, 1.19, 27.44], [4.14, 2.38, 28.19], [0.0, 7.17, 30.04], [6.19, 1.2, 31.72], [4.31, 2.28, 32.75], [4.13, 4.77, 6.82], [2.06, 5.97, 7.19], [2.07, 3.58, 9.13], [4.13, 4.77, 10.93], [2.07, 5.97, 11.7], [4.13, 4.77, 13.51], [2.07, 5.97, 14.28], [2.07, 3.58, 16.09], [4.13, 4.77, 17.89], [2.07, 5.97, 18.66], [4.13, 4.77, 20.48], [2.07, 5.97, 21.25], [2.07, 3.58, 23.05], [4.13, 4.77, 24.85], [2.07, 5.97, 25.62], [4.13, 4.77, 27.44], [2.07, 5.97, 28.19], [2.07, 3.58, 29.9], [4.09, 4.76, 31.87], [2.08, 6.2, 32.75], [4.11, 6.97, 54.66], [2.21, 3.67, 54.66], [6.01, 3.67, 54.66], [4.11, 2.16, 54.59], [-1.89, 6.08, 54.59], [1.84, 6.08, 54.59], [-0.02, 2.39, 54.53], [-2.09, 5.97, 52.1], [4.11, 2.39, 52.1], [-0.02, 2.39, 52.04], [2.04, 5.97, 52.1], [6.17, 1.2, 51.29], [-0.02, 4.78, 51.29], [4.11, 4.78, 51.29], [2.05, 1.2, 51.29], [-0.03, 4.78, 48.85], [6.17, 1.2, 48.85], [2.04, 1.2, 48.85], [4.11, 4.78, 48.85], [4.11, 7.16, 48.08], [2.04, 3.58, 48.08], [6.17, 3.58, 48.08], [-0.03, 7.16, 48.08], [2.04, 3.58, 45.63], [4.11, 7.16, 45.63], [-0.03, 7.16, 45.63], [6.17, 3.58, 45.63], [-2.09, 5.97, 44.86], [4.11, 2.39, 44.86], [-0.03, 2.39, 44.86], [2.04, 5.97, 44.86], [4.11, 2.39, 42.42], [-2.09, 5.97, 42.42], [2.04, 5.97, 42.42], [-0.03, 2.39, 42.42], [-0.03, 4.78, 41.65], [6.17, 1.2, 41.65], [2.04, 1.2, 41.65], [4.11, 4.78, 41.65], [6.17, 1.2, 39.2], [-0.03, 4.78, 39.2], [4.11, 4.78, 39.2], [2.04, 1.2, 39.2], [2.04, 3.58, 38.44], [4.11, 7.16, 38.44], [-0.02, 7.16, 38.44], [6.18, 3.58, 38.44], [-4.12, 7.14, 35.98], [2.05, 3.57, 35.99], [-2.08, 3.61, 35.98], [-0.04, 7.14, 35.98], [4.15, 2.37, 35.2], [-2.08, 5.96, 35.2], [2.05, 5.99, 35.19], [-0.04, 2.37, 35.19], [2.06, 3.59, 33.12]], "largest_force_eV_per_A": 0.034}, "notes_on_the_results": {"warnings": ["The slab of GaAs carries a field, by which its levels are put 0.22 eV higher at the interface than in its middle. The values are less sure for that.", "GaAs's bare levels, and so the dipole, are those of its partly filled plane, and may be far from a real surface's. So may the line-up, where the crystals hardly bond.", "The joined cell has next to no gap in r²SCAN, so the offsets depend on how the states there are filled.", "The joined cell has rearranged, moving an atom of Ga in GaAs by 2.4 Å, and another search could end elsewhere.", "Alone, the slab of GaAs has rearranged, moving an atom of Ga by 2.7 Å. Its bare levels are that slab's, and the work is measured against it."]}, "run_times": ["structure search with the learned potential PET-MAD and D3 (136 atoms): 208 s on 16 vCPUs (Intel Xeon).", "r²SCAN+rVV10 potentials and edges of a bulk crystal in our DFT code, 2 runs (2 to 5 atoms): 8 to 9 s each on 16 vCPUs (Intel Xeon).", "HSE06 band edges of a bulk crystal in our DFT code, 2 runs (2 to 5 atoms): 11 to 12 s each on 16 vCPUs (Intel Xeon).", "r²SCAN+rVV10 relaxation of a slab in our DFT code, 5 runs (56 to 136 atoms): 40 to 394 s each on 16 vCPUs (AMD EPYC).", "r²SCAN+rVV10 single point of a slab in our DFT code, 5 runs (56 to 136 atoms): 73 to 583 s each on 16 vCPUs (AMD EPYC, Intel Xeon)."]}